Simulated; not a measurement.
{"property": "nucleation of a metal on a surface: a small cluster, flat against heaped", "metal": "Mo", "atoms": 4, "substrate": "bare AlN(10-10)", "series": ["Mo clusters on bare AlN(10-10), by the number of atoms", "Clusters of 4 atoms on bare AlN(10-10), by the metal", "Clusters of 4 Mo atoms, by the substrate"], "slab": "The slab was cut from the bulk crystal, with 4 bilayers and a bare, relaxed back. The lowest 2 are held. Its cell has 96 atoms.", "method": "Plane-wave PAW DFT, with a dipole correction, a 2×2 k-mesh and 0.03 eV of Gaussian smearing, from which the energies are extrapolated to none. r²SCAN+rVV10 (cutoff 510 eV) chose the structures. PBEsol (510 eV) and rev-vdW-DF2 (510 eV) relaxed those again wherever they give a value, with no wider search. All are on r²SCAN+rVV10's lattice. HSE06+D3(BJ) (510 eV) gives single points on r²SCAN+rVV10's structures. In the DFT code each final energy had a search for lower electronic states with collinear spins, which doesn't try every magnetic order. There is no spin–orbit, zero-point or thermal term, and no vibrations were calculated. The free atom is in each method's lowest state, which needn't be the real atom's.", "search": "The learned potentials PET-MAD-S v1.6.0 and PET-OMat-S v1.0.0 (with D3) and a third one relaxed 450 random, grown and altered starts, and any that split or came within 4.3 Å of its periodic image was dropped. r²SCAN+rVV10 at 450 eV on a 1×1 k-mesh shifted off Γ began to relax 19 of their low structures, and went on with 8, of which 4 had the full settings. A potential also chose some of the relaxations' steps, but every structure here ends on DFT's own forces (at most 0.06 eV/Å, or 0.08 in the other relaxed methods).", "definitions": "A cluster is heaped if an atom sits on top of others, or stands over 1.2 Å above one and clearly further from the slab, so an upright one counts. Any other is called flat, and can be tilted, puckered or even three-dimensional. Either may be a saddle. One under which a bond of the slab has parted counts apart, as reacted. Reactions, alloying and defects weren't searched for. But for their difference, the energies are of the lower of flat and heaped, and a positive binding is a gain.", "known_errors": "This method missed our own marks against measurements. In r²SCAN+rVV10, dimers' binding on metals had a median error of 47% (0.09 eV; always guessing the measured median gives 34%), too strong in 6 of 14, with the right sign in 10 of 11 changes over 0.1 eV. Lone atoms' binding, nearly all on metals, had a median error of 26% (0.53 eV; always guessing the measured median gives 15%), too strong in 21 of 26, with the right sign in 48 of 62 changes over 0.1 eV. Whether the flat cluster of six is the lower gave the observed wetting in 50 of 59 pairs, and wrongly said 'wets' in 9 and 'does not wet' in 0, while guessing that metals alone are wetted gets 50. No nitride, silica or passivated face was among these. A search of twice the effort from another seed, on 25 random pairs of this sort, ended over 0.1 eV lower for 8 of 129 structures and as much higher for 1 (by at most 1.2 eV, or 11% of that one's binding against free atoms). It found 6 forms that the first hadn't, and missed 3. With a denser mesh (and a metal one layer thicker) or a wider sheet, the binding per atom of 12 clusters of four against free atoms moved by at most 0.09 eV (2%). Heaped less flat moved by at most 0.11 eV (10% of its mean size), but for one case whose new search missed the lowest heap, by 2.0 eV.", "doubts": ["Some of these results are doubtful; see the notes after them."], "note": "Its flat form's atoms differ in height by 0.8 Å, so that form isn't a level layer.", "energies_eV": {"heaped less flat, for the whole cluster (positive if flat is lower)": {"r²SCAN+rVV10": 0.78, "PBEsol": 0.64, "rev-vdW-DF2": 0.56, "HSE06+D3(BJ)": 0.92}, "binding per atom, against lone adatoms": {"r²SCAN+rVV10": 1.55, "PBEsol": 1.87, "rev-vdW-DF2": 1.8, "HSE06+D3(BJ)": 1.46}, "binding of the last atom, against a lone adatom": {"r²SCAN+rVV10": 2.12, "PBEsol": 2.38, "rev-vdW-DF2": 2.23}, "energy per atom over the bulk metal": {"r²SCAN+rVV10": 2.25, "PBEsol": 2.31, "rev-vdW-DF2": 2.2}, "binding per atom, against free atoms": {"r²SCAN+rVV10": 3.74, "PBEsol": 4.81, "rev-vdW-DF2": 4.56, "HSE06+D3(BJ)": 3.81}, "binding against two clusters, of 2 and 2 atoms": {"r²SCAN+rVV10": 1.65, "PBEsol": 1.73, "rev-vdW-DF2": 1.49, "HSE06+D3(BJ)": 1.68}}, "agreement_on_the_sign": {"heaped less flat, for the whole cluster (positive if flat is lower)": "all 4 methods agree", "binding per atom, against lone adatoms": "all 4 methods agree"}, "structures_in_r²SCAN+rVV10": {"surface_cell_ang": [[10.56, 0.0], [-4.69, 8.77]], "flat": {"shape": "three-dimensional", "raised_atoms": 0, "distances_between_neighbours_ang": [2.11, 2.2, 2.77, 2.78], "each_atom's_nearest_in_the_slab_ang": ["N 2.07", "Al 2.74, Al 2.78", "N 2.10, N 2.11", "N 2.07"], "heights_over_the_clean_slab's_highest_atom_but_H_ang": [1.91, 2.4, 1.59, 1.89], "largest_move_of_a_slab_atom_but_H_ang": 0.35, "bader_charge_e": 0.41, "atoms'_Hirshfeld_moments_muB": [0.6, -1.5, 0.9, -1.6], "moment_of_the_cell_muB": -2.0, "highest_filled_and_lowest_empty_level_on_the_mesh_from_the_vacuum_eV": [-4.11, -3.73], "binding_within_the_cluster_lifted_off_and_frozen_eV": 5.81, "binding_of_that_frozen_cluster_to_the_slab_eV": 9.13, "distance_to_its_periodic_image_ang": 5.5, "atoms_from_its_middle_ang": ["Mo -0.08 -2.07 -0.04", "Mo -0.37 0.65 0.45", "Mo -1.32 2.46 -0.36", "Mo 1.77 -1.04 -0.05"], "nearest_slab_atoms_ang": ["N 2.31 -1.03 -2.05", "N -0.41 -2.45 -2.05", "N -2.64 1.90 -1.89", "N -0.09 3.27 -1.88", "Al -1.68 3.17 -2.91", "Al -1.77 0.19 -1.87", "Al 0.83 1.59 -1.87", "Al 0.51 -4.08 -1.89", "Al 3.14 -2.69 -1.93", "Al 0.67 -1.21 -2.90", "N -0.21 0.42 -2.92"]}, "heaped": {"shape": "three-dimensional", "raised_atoms": 1, "distances_between_neighbours_ang": [2.1, 2.1, 2.67, 2.7, 2.91, 2.91], "each_atom's_nearest_in_the_slab_ang": ["N 2.26, Al 2.60", "N 2.27, Al 2.60", "Al 2.72, Al 2.72, N 2.76, N 2.76, N 2.80, Al 2.82", "Al 4.07"], "heights_over_the_clean_slab's_highest_atom_but_H_ang": [2.17, 2.17, 1.7, 3.67], "largest_move_of_a_slab_atom_but_H_ang": 0.21, "bader_charge_e": 0.16, "atoms'_Hirshfeld_moments_muB": [0.9, -0.9, 0.8, -0.8], "moment_of_the_cell_muB": 0.0, "highest_filled_and_lowest_empty_level_on_the_mesh_from_the_vacuum_eV": [-3.92, -3.25], "binding_within_the_cluster_lifted_off_and_frozen_eV": 7.17, "binding_of_that_frozen_cluster_to_the_slab_eV": 6.99, "distance_to_its_periodic_image_ang": 7.4, "atoms_from_its_middle_ang": ["Mo -1.47 0.53 -0.26", "Mo 0.39 1.52 -0.26", "Mo 0.72 -1.33 -0.73", "Mo 0.36 -0.72 1.24"], "nearest_slab_atoms_ang": ["N -2.19 0.84 -2.38", "N 0.54 2.30 -2.38", "Al 1.40 0.63 -2.48", "Al -1.28 -0.80 -2.48", "N 0.17 -3.47 -2.38", "N 2.81 -2.06 -2.38", "N 0.35 -0.62 -3.41", "Al 1.23 -2.28 -3.34", "Al -1.10 2.09 -3.20"]}}, "states_in_HSE06+D3(BJ)": {"flat": {"moment_of_the_cell_muB": -2.0, "highest_filled_and_lowest_empty_level_on_the_mesh_from_the_vacuum_eV": [-4.15, -3.44]}, "heaped": {"moment_of_the_cell_muB": 0.0, "highest_filled_and_lowest_empty_level_on_the_mesh_from_the_vacuum_eV": [-4.14, -2.93]}, "clean slab": {"band_edges_from_the_vacuum_on_a_2x2_mesh_through_Gamma_eV": [-6.3, -2.43]}, "D3's_part_of_heaped_less_flat_which_can_jump_with_coordination_eV": 0.36}, "lone_adatom": {"binding_against_the_free_atom_eV": {"r²SCAN+rVV10": 2.19, "PBEsol": 2.94, "rev-vdW-DF2": 2.76, "HSE06+D3(BJ)": 2.35}, "in_r²SCAN+rVV10": {"each_atom's_nearest_in_the_slab_ang": ["N 2.11, N 2.11"], "heights_over_the_clean_slab's_highest_atom_but_H_ang": [1.53], "largest_move_of_a_slab_atom_but_H_ang": 0.3, "bader_charge_e": 0.19, "atoms'_Hirshfeld_moments_muB": [2.3], "moment_of_the_cell_muB": 2.0, "highest_filled_and_lowest_empty_level_on_the_mesh_from_the_vacuum_eV": [-3.8, -2.63]}}, "free_atom's_unpaired_electrons": {"r²SCAN+rVV10": 6.0, "PBEsol": 6.0, "rev-vdW-DF2": 6.0, "HSE06+D3(BJ)": 6.0}, "bulk_metal_cohesive_energy_eV": {"r²SCAN+rVV10": 5.99, "PBEsol": 7.12, "rev-vdW-DF2": 6.76}, "clean_slab_in_r²SCAN+rVV10": {"band_edges_from_the_vacuum_on_a_2x2_mesh_through_Gamma_eV": [-5.83, -2.68]}, "other_runs": "Those of the lone adatom, the clean slab and the other references are in this pair's record of two atoms, and each smaller cluster's in its own.", "notes_on_the_results": {"doubts": ["The program questioned the state or energy of the heaped cluster in HSE06+D3(BJ) (dispersion_reference_change)."]}, "run_times": ["relaxations with a learned potential, and not DFT, 5 runs (100 atoms): 1 to 20 s each on one shared H100.", "search for a cluster's structures on the learned potential PET-MAD-S v1.6.0 (100 atoms): 644 s on 8 vCPUs (AMD EPYC).", "search for a cluster's structures on the learned potential PET-OMat-S v1.0.0 (100 atoms): 806 s on 8 vCPUs (AMD EPYC).", "r²SCAN+rVV10 points of a first look at a cluster, in the DFT code, 10 runs (100 atoms): 195 to 384 s each on 8 vCPUs (AMD EPYC, Intel Xeon).", "r²SCAN+rVV10 points of a first look at a cluster (first steps chosen on PET-MAD-S v1.6.0, corrected to them), in the DFT code, 5 runs (100 atoms): 229 to 423 s each on 8 vCPUs (AMD EPYC).", "r²SCAN+rVV10 points of a first look at a cluster (first steps chosen on PET-OMat-S v1.0.0, corrected to them), in the DFT code, 4 runs (100 atoms): 241 to 331 s each on 8 vCPUs (AMD EPYC).", "r²SCAN+rVV10 points that relax a cluster, in the DFT code, 4 runs (100 atoms): 170 to 262 s each on 8 vCPUs (AMD EPYC, Intel Xeon).", "r²SCAN+rVV10 points that relax a cluster (first steps chosen on PET-MAD-S v1.6.0, corrected to them), in the DFT code, 3 runs (100 atoms): 203 to 520 s each on 8 vCPUs (AMD EPYC, Intel Xeon).", "r²SCAN+rVV10 points that relax a cluster (first steps chosen on PET-OMat-S v1.0.0, corrected to them), in the DFT code (100 atoms): 332 s on 8 vCPUs (AMD EPYC).", "r²SCAN+rVV10 points that relax a cluster, with the search for lower states, in the DFT code, 3 runs (100 atoms): 455 to 588 s each on 16 vCPUs (AMD EPYC).", "r²SCAN+rVV10 points that relax a cluster, with the search for lower states (first steps chosen on PET-MAD-S v1.6.0, corrected to them), in the DFT code (100 atoms): 2,074 s on 16 vCPUs (Intel Xeon).", "PBEsol points that relax a cluster, with the search for lower states (first steps chosen on PET-MAD-S v1.6.0, corrected to them), in the DFT code (100 atoms): 452 s on 16 vCPUs (Intel Xeon).", "rev-vdW-DF2 points that relax a cluster, with the search for lower states (first steps chosen on PET-MAD-S v1.6.0, corrected to them), in the DFT code (100 atoms): 381 s on 16 vCPUs (AMD EPYC).", "HSE06+D3(BJ) single point of a cluster on its slab, with the search for lower states, in the DFT code, 2 runs (100 atoms): 60 to 87 s each on one H200.", "r²SCAN+rVV10 single points of a cluster lifted off its slab, with the search for lower states, in the DFT code, 2 runs (4 atoms): 334 to 448 s each on 8 vCPUs (Intel Xeon).", "PBEsol points that relax a cluster, with the search for lower states, in the DFT code (100 atoms): 260 s on 16 vCPUs (Intel Xeon).", "rev-vdW-DF2 points that relax a cluster, with the search for lower states, in the DFT code (100 atoms): 182 s on 16 vCPUs (AMD EPYC)."]}